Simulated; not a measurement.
{"formula": "AcHSe", "space_group": "P6_3/mmc", "property": "band gap", "method": {"name": "HSE06, without phonons or spin–orbit coupling, but for the values that name the coupling", "program": "dft", "known_error": "In our tests on 150 semiconductors to which it gave 1 to 4 eV, HSE06 missed the measured gap by 0.3 eV on average, and was up to about 1 eV too narrow in ionic ones."}, "notes": ["HSE06's band edges were sought on its k-mesh, at points where the ground state's bands lie at or near their edges, and where its own levels pointed to a narrower gap. So a place that symmetry doesn't fix is usually taken from those bands, and is only rough.", "The change that spin–orbit coupling makes to the gap is from HSE06 made self-consistent with it.", "Coordinates of k are in the reciprocal axes of the conventional cell."], "caution": "The crystal's structure or ground state is in some doubt; see the notes after the results.", "structure": {"cell": {"a": 4.299, "c": 8.3}, "sites": [["Ac", "2c", "1/3", "2/3", 0.25], ["H", "2d", "1/3", "2/3", 0.75], ["Se", "2a", 0, 0, 0]], "relaxed_in": "r²SCAN", "starting_structure": "a guess, made by putting other elements into another crystal's structure, and relaxing or resizing it with learned potentials"}, "values": {"band_gap_eV": 3.26, "gap_type": "indirect, but nearly direct", "valence_top_at": "near k = (0, 0, 0.4)", "conduction_bottom_at": "Γ", "least_direct_gap_eV": 3.29, "least_direct_gap_at": "Γ", "band_gap_with_spin_orbit_eV": 3.23, "gap_type_with_spin_orbit": "indirect", "least_direct_gap_with_spin_orbit_eV": 3.26}, "ground_state": {"method": "r²SCAN", "program": "dft", "energy_above_hull_meV_per_atom": 0, "band_gap_eV": 2.93, "band_gap_with_spin_orbit_eV": 2.88, "magnetic_order": "none"}, "notes_on_the_results": {"notes": ["The remaining notes are on the crystal's structure and ground state.", "Learned potentials relaxed some other structures of this formula and put them higher, and DFT didn't calculate them, so one may still be lower."]}, "run_times": {"this_property": ["HSE06 single point with band energies, 2 runs (6 atoms): 9 s (32 k-points, bands at 1 k-point) and 13 s (81 k-points, bands at 6 k-points) on 16 vCPUs (AMD EPYC).", "HSE06+SOC single point with band energies (6 atoms, 32 k-points, bands at 1 k-point): 2.3 min on 32 vCPUs (AMD EPYC).", "Together these used 81 vCPU-minutes."]}}